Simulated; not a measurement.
{"subject": "Segregation of Ir to the Σ9 (114)[1-10] symmetric tilt boundary of Mo (bcc)", "series": ["Guests at the Σ9 (114)[1-10] symmetric tilt boundary of Mo (bcc), in which the guest changes", "Ir at the grain boundaries of Mo (bcc), in which the boundary changes", "Ir at the Σ9 (114)[1-10] symmetric tilt boundary of bcc metals, in which the host changes"], "method": "Plane-wave PAW r²SCAN, at a cutoff of 570 eV, with no spin–orbit coupling, zero-point energy or entropy. The periodic cell has 144 sites and one guest for every 0.84 nm² of the boundary, 8.9 Å from its images. Its size is fixed, and its second boundary, whose atoms are held, is 13.6 Å away. The learned potential PET-MAD proposed forms at the boundary from 25 starts. r²SCAN relaxed 7 of those forms, mostly the likeliest to be lowest. The perfect crystal, in a cell of 128 sites, was searched likewise. The starts had the guest both on sites and in holes, and an atom that it replaces goes to the perfect crystal. A guest beside a vacancy wasn't tried, and a large one may lie lower there. Relaxations ran to 0.015 eV/Å, looser than the program's default, on 5 k-points with a Gaussian smearing of 0.25 eV. Each energy is a single point on 24 k-points, at a smearing of 0.15 eV, with a search for lower electronic states, extrapolated to no smearing. In those the program solves a few k-points and interpolates to the rest, which isn't its default, and the search's trials take a coarser mesh. The other cells' meshes are about as dense. The other methods are such single points on r²SCAN's lowest structures, scaled to their own volume of Mo: PBEsol (330 eV, lengths × 0.9932) and RPBE (330 eV, lengths × 1.008). Neighbours are an element's atoms up to 1.25 times as far as its nearest. A segregation energy is a form's energy less that of the guest's lowest form in the perfect crystal, so a negative one means that the boundary binds it. Whether the guest would dissolve or precipitate isn't tested.", "known_errors": "In our tests on 14 cases in metals, twice the area moved the lowest segregation energy by 0.04 eV on average (6% of the mean size, and at most 0.20 eV), and the change in the work of separation by 0.05 eV on average (5% of the mean size, and at most 0.39 eV). Harder searches on other potentials found a form over 0.05 eV lower, in the bulk or at the boundary, in none of 40 random cases, and on the faces in 1 of 40.", "lab_check": "This sort missed its lab check, of segregation energies in metals. Differences between guests' enthalpies in one metal were off by 0.43 eV, or 139% of their measured size. The median of three of our higher-energy boundaries stood for a polycrystal. Ours is the lowest site's energy at 0 K, while a measurement is made hot, and averages over many sites.", "clean_boundary": {"method": "r²SCAN", "crystal": "bcc", "sigma": 9, "disorientation_deg": 38.94, "energy_J_m2": 2.092, "excess_volume_A": 0.28, "work_of_separation_J_m2": 4.62, "roomiest_hole_radius_A": 2.16, "roomiest_hole_radius_in_the_bulk_A": 1.76, "repeat_in_coincidence_cells": 1, "found_by": "A search of 4,079 trials on interatomic potentials, ranked by the learned PET-MAD, varied the grains' slide, the boundary's number of atoms and its repeat, at the crystal's composition. r²SCAN relaxed the lowest candidates, and this is the lowest of those that ended soundly, or the simplest that ties with it."}, "in_the_perfect_crystal": [{"form": "in place of Mo", "r²SCAN": {"site_without_the_guest": {"neighbours": "14 Mo at a mean 2.91 Å", "Voronoi_volume_A3": 15.6}, "guest_to_neighbours_A": {"Mo": [2.76, 2.76, 2.76, 2.76, 2.76, 2.76, 2.76, 2.76, 3.11, 3.11, 3.11, 3.11, 3.11, 3.11]}, "guest_Voronoi_volume_A3": 15.9, "largest_move_of_the_host_A": 0.04, "guest_Bader_charge_e": -1.39}}], "at_the_boundary": [{"form": "in place of Mo, on the plane (the tightest site)", "such_places_per_nm2": 4.75, "r²SCAN": {"site_without_the_guest": {"neighbours": "11 Mo at a mean 2.78 Å", "Voronoi_volume_A3": 15.1}, "guest_to_neighbours_A": {"Mo": [2.52, 2.57, 2.67, 2.67, 2.68, 2.68, 2.7, 2.93, 2.93, 2.96, 2.97]}, "guest_Voronoi_volume_A3": 14.8, "largest_move_of_the_host_A": 0.11, "guest_Bader_charge_e": -1.54, "segregation_energy_eV": -1.48}}, {"form": "in place of Mo, 1.5 Å from the plane", "such_places_per_nm2": 4.75, "r²SCAN": {"site_without_the_guest": {"neighbours": "13 Mo at a mean 2.89 Å", "Voronoi_volume_A3": 15.7}, "guest_to_neighbours_A": {"Mo": [2.55, 2.67, 2.67, 2.69, 2.7, 2.7, 2.76, 2.96, 2.99, 3.02, 3.02]}, "guest_Voronoi_volume_A3": 15.9, "largest_move_of_the_host_A": 0.52, "guest_Bader_charge_e": -1.44, "segregation_energy_eV": -1.03}}, {"form": "in place of Mo, 1.3 Å from the plane", "such_places_per_nm2": 4.75, "r²SCAN": {"site_without_the_guest": {"neighbours": "11 Mo at a mean 2.84 Å", "Voronoi_volume_A3": 16.3}, "guest_to_neighbours_A": {"Mo": [2.59, 2.66, 2.67, 2.67, 2.7, 2.7, 2.72, 3.02, 3.06, 3.08, 3.09]}, "guest_Voronoi_volume_A3": 16.1, "largest_move_of_the_host_A": 0.1, "guest_Bader_charge_e": -1.41, "segregation_energy_eV": -0.99}}, {"form": "in place of Mo, 1.9 Å from the plane", "such_places_per_nm2": 4.75, "r²SCAN": {"site_without_the_guest": {"neighbours": "9 Mo at a mean 2.82 Å", "Voronoi_volume_A3": 16.7}, "guest_to_neighbours_A": {"Mo": [2.54, 2.62, 2.68, 2.68, 2.68, 2.83, 3.04, 3.04, 3.05]}, "guest_Voronoi_volume_A3": 16.8, "largest_move_of_the_host_A": 0.11, "guest_Bader_charge_e": -1.34, "segregation_energy_eV": -0.79}}, {"form": "in place of Mo, 2.1 Å from the plane", "such_places_per_nm2": 4.75, "r²SCAN": {"site_without_the_guest": {"neighbours": "13 Mo at a mean 2.90 Å", "Voronoi_volume_A3": 16.2}, "guest_to_neighbours_A": {"Mo": [2.56, 2.61, 2.68, 2.68, 2.7, 2.82, 3.04, 3.05, 3.06, 3.17, 3.18]}, "guest_Voronoi_volume_A3": 16.8, "largest_move_of_the_host_A": 0.52, "guest_Bader_charge_e": -1.33, "segregation_energy_eV": -0.75}}, {"form": "in place of Mo, 0.3 Å from the plane (the roomiest site)", "such_places_per_nm2": 4.75, "r²SCAN": {"site_without_the_guest": {"neighbours": "12 Mo at a mean 3.05 Å", "Voronoi_volume_A3": 19.3}, "guest_off_that_site_A": 0.36, "guest_to_neighbours_A": {"Mo": [2.69, 2.89, 2.93, 2.94, 2.95, 2.97, 2.98, 3.03, 3.14, 3.15, 3.29, 3.3, 3.32]}, "guest_Voronoi_volume_A3": 19.2, "largest_move_of_the_host_A": 0.13, "guest_Bader_charge_e": -1.04, "segregation_energy_eV": -0.42}}], "lowest_form": {"segregation_energy_eV": {"r²SCAN": -1.48, "PBEsol": -1.4, "RPBE": -1.36}, "agreement": "The methods agree on the sign. In r²SCAN, PBEsol and RPBE the boundary binds the guest. They span 0.12 eV, or 8% of the largest."}, "cohesion": {"method": "The cell is parted at the weakest cut that was found for the clean boundary (others may be as weak) by 13 Å of vacuum, with a dipole correction, and relaxed. The change in the work of separation is the guest's energy on the faces less that in its lowest form at the boundary (Rice and Wang's measure), so a positive one strengthens it and a negative one embrittles it. This is ideal brittle parting, with no plasticity, and it matters only as far as the guest gathers there. r²SCAN relaxed 4 of the potential's forms on the faces.", "lab_check": "This sort passed its lab check, of the sign of a guest's effect on cohesion in metals. Most of those measurements are loose, and the size of the change is unchecked.", "with_the_guest_in_its_lowest_form_on_or_just_under_either_face": {"form": "in place of Mo, 0.2 Å beneath the outermost plane of a face", "r²SCAN": {"site_without_the_guest": {"neighbours": "5 Mo at a mean 2.65 Å"}, "guest_to_neighbours_A": {"Mo": [2.55, 2.56, 2.56, 2.57, 2.76]}, "largest_move_of_the_host_A": 0.15, "guest_Bader_charge_e": -1.22, "change_in_work_function_eV": 0.16, "segregation_energy_eV": -1.22}, "change_in_work_of_separation_eV_per_guest": {"r²SCAN": 0.27, "PBEsol": 0.29, "RPBE": 0.18}, "at_this_coverage": {"r²SCAN": {"J_m2": 0.05, "percent_of_the_clean_work": 1.1}}, "agreement": "The methods agree on the sign. In r²SCAN, PBEsol and RPBE it raises the work of separation of the boundary. They span 0.11 eV, or 38% of the largest."}, "with_the_guest_left_where_that_cut_finds_it": "the same form"}, "structure": {"about": "The lowest form at the boundary, relaxed in r²SCAN, in Å, from the guest outwards. The boundary is normal to z.", "cell": [[8.912, 0.0, 0.0], [0.0, 9.452, 0.0], [0.0, 0.0, 27.294]], "atoms": "Ir 0.00 0.00 0.00; Mo 0.00 -1.54 -2.00; Mo 0.00 -1.61 2.00; Mo 2.23 0.55 1.36; Mo -2.23 0.55 1.36; Mo 2.24 0.66 -1.32; Mo -2.24 0.66 -1.32; Mo 0.00 2.70 0.12; Mo 0.00 1.16 -2.69; Mo 0.00 1.07 2.73; Mo 2.15 -2.03 0.19; Mo -2.16 -2.03 0.19; Mo 2.22 -0.96 -3.42; Mo -2.22 -0.96 -3.42; Mo 2.22 -1.05 3.46; Mo -2.23 -1.05 3.46; Mo 0.00 -4.08 -1.35; Mo 2.23 3.11 2.00; Mo -2.23 3.11 2.00; Mo 2.23 3.19 -2.00; Mo -2.23 3.19 -2.00; Mo 0.00 -4.16 1.39; Mo -4.46 0.05 0.00; Mo 0.00 -0.42 -4.93; Mo 0.00 -0.52 4.96; Mo 2.22 -3.56 -2.73; Mo -2.22 -3.56 -2.73; Mo 0.00 3.67 3.47; Mo 2.23 1.69 -4.21; Mo -2.23 1.69 -4.21; Mo 2.23 1.60 4.25; Mo -2.23 1.60 4.25; Mo 2.22 -3.64 2.77; Mo 0.00 3.75 -3.43; Mo -2.22 -3.64 2.77; Mo 4.46 -1.53 -2.01; Mo 4.45 -1.61 2.00; Mo -2.22 -4.70 0.00; Mo 2.22 -4.70 0.00; Mo 4.45 2.68 0.22; Mo 0.00 -3.04 -4.24; Mo 0.00 -3.14 4.28; Mo 4.46 1.17 -2.75; Mo 4.45 1.08 2.79; Mo 0.00 2.10 5.72; Mo 0.00 2.20 -5.69; Mo -4.46 -4.07 -1.34; Mo 4.45 -4.17 1.37; Mo 2.23 -2.52 -5.69; Mo -2.23 -2.52 -5.69; Mo 4.45 -0.42 -4.94; Mo 2.23 -2.62 5.72; Mo -2.23 -2.62 5.72; Mo 4.45 -0.52 4.96; Mo 4.45 3.68 3.46; Mo 4.46 3.77 -3.44; Mo 2.22 0.09 -6.40; Mo -2.23 0.09 -6.40; Mo 2.23 -0.01 6.44; Mo -2.23 -0.01 6.44; Mo 4.45 -3.03 -4.22; Mo 2.23 4.20 4.96; Mo -2.23 4.20 4.96; Mo 4.45 -3.12 4.26; Mo 2.23 4.30 -4.94; Mo -2.23 4.30 -4.94; Mo 0.00 -1.99 -7.20; Mo 0.00 -2.09 7.24; Mo 4.45 2.10 5.74; Mo 4.45 2.21 -5.71; Mo 0.00 -4.63 -6.40; Mo 0.00 0.63 -7.91; Mo 0.00 0.52 7.94; Mo 0.00 4.72 6.44; Mo 2.23 2.73 -7.19; Mo -2.23 2.73 -7.19; Mo 2.23 2.63 7.23; Mo -2.23 2.63 7.23; Mo 4.45 -1.99 -7.20; Mo 4.45 -2.09 7.24; Mo 4.45 -4.63 -6.40; Mo -2.23 -1.47 -8.67; Mo 2.23 -1.47 -8.67; Mo 4.46 0.62 -7.91; Mo 2.23 -1.58 8.70; Mo -2.23 -1.58 8.70; Mo 4.45 0.52 7.94; Mo 4.45 4.72 6.44; Mo -2.23 -4.10 -7.91; Mo 2.23 -4.10 -7.91; Mo 0.00 3.15 8.69; Mo 2.23 -4.21 7.94; Mo -2.23 -4.21 7.94; Mo 0.00 3.25 -8.68; Mo 2.23 1.13 -9.37; Mo -2.23 1.13 -9.37; Mo 2.23 1.02 9.41; Mo -2.23 1.02 9.41; Mo 0.00 -3.59 -9.37; Mo 0.00 -3.70 9.41; Mo 0.00 -0.94 -10.17; Mo 0.00 -1.04 10.21; Mo 4.45 3.15 8.70; Mo 4.46 3.26 -8.68; Mo 4.45 -3.59 -9.38; Mo 0.00 1.66 -10.87; Mo 0.00 1.56 10.92; Mo 4.45 -3.70 9.41; Mo 2.23 3.68 10.20; Mo -2.23 3.68 10.20; Mo -2.23 3.79 -10.17; Mo 2.23 3.79 -10.17; Mo 4.46 -0.94 -10.17; Mo 4.45 -1.04 10.21; Mo -2.23 -3.06 -10.87; Mo 2.23 -3.06 -10.87; Mo 2.23 -3.17 10.92; Mo -2.23 -3.17 10.91; Mo 2.23 -0.47 11.62; Mo -2.23 -0.47 11.62; Mo -2.23 -0.37 -11.64; Mo 2.23 -0.37 -11.64; Mo 4.46 1.66 -10.87; Mo 4.45 1.56 10.91; Mo 0.00 4.26 11.62; Mo 0.00 4.35 -11.64; Mo 0.00 -2.53 -12.26; Mo 0.00 -2.65 12.30; Mo 2.23 2.19 -12.26; Mo -2.23 2.19 -12.26; Mo 2.23 2.08 12.30; Mo -2.23 2.08 12.30; Mo 4.45 4.26 11.62; Mo 4.45 4.35 -11.64; Mo 4.45 -2.53 -12.26; Mo 4.45 -2.65 12.30; Mo 0.00 0.07 -13.43; Mo 0.00 2.70 13.64; Mo 2.23 -2.03 13.64; Mo -2.23 -2.03 13.64; Mo 4.45 0.07 -13.43; Mo 2.23 -4.66 -13.43; Mo -2.23 -4.66 -13.43; Mo 4.45 2.70 13.64"}, "run_times": ["relaxations with the learned potential PET-MAD, which propose the guest's sites, 3 runs (128 to 144 atoms): 80 to 92 s each on 16 vCPUs (AMD EPYC, Intel Xeon).", "r²SCAN relaxation, 4 runs (128 to 129 atoms): 215 to 886 s each on 8 vCPUs (AMD EPYC, AMD EPYC 9755, Intel Xeon).", "r²SCAN single point, with a search for lower electronic states, in the DFT code, 2 runs (128 atoms): 343 to 668 s each on 16 vCPUs (AMD EPYC, Intel Xeon).", "PBEsol stresses of the perfect crystal, for its lattice, in the DFT code (1 atoms): 5 s on 16 vCPUs (AMD EPYC).", "PBEsol single point, with a search for lower electronic states, in the DFT code (128 atoms): 254 s on 16 vCPUs (Intel Xeon).", "PBEsol single point, with a search for lower electronic states, in the DFT code, 5 runs (128 to 144 atoms): 23 to 44 s each on one H100.", "RPBE stresses of the perfect crystal, for its lattice, in the DFT code (1 atoms): 4 s on 16 vCPUs (AMD EPYC).", "RPBE single point, with a search for lower electronic states, in the DFT code (128 atoms): 354 s on 16 vCPUs (Intel Xeon).", "RPBE single point, with a search for lower electronic states, in the DFT code, 5 runs (128 to 144 atoms): 15 to 44 s each on one H100.", "r²SCAN relaxation, 6 runs (144 to 145 atoms): 16 to 28 s each on one H100.", "r²SCAN relaxation, 11 runs (144 atoms): 375 to 1,322 s each on 16 vCPUs (AMD EPYC, AMD EPYC 9755, Intel Xeon, Intel Xeon 6975P-C, Intel Xeon Platinum 8259CL).", "r²SCAN single point, with a search for lower electronic states, in the DFT code, 2 runs (144 atoms): 59 to 108 s each on one H200.", "r²SCAN single point, with a search for lower electronic states, in the DFT code, in which at least one calculation stopped for want of memory, 6 runs: 153 to 274 s each on 16 vCPUs (AMD EPYC, Intel Xeon).", "r²SCAN single point, with a search for lower electronic states, in the DFT code, 8 runs (144 atoms): 69 to 133 s each on one H100.", "r²SCAN relaxation (144 atoms): 19 s on one H200."]}